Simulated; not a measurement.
{"title": "Ordered monolayers of R–COOH (R = butyl) on bare TiC(100)", "method": "Plane-wave PAW DFT in VASP 6.6.1, at 0 K with no vibrations. rev-vdW-DF2 relaxed the structures, and r²SCAN+rVV10, optB88-vdW and BEEF-vdW are single points on those. The three vdW-DFs use VASP's recommended PAW datasets at 500 eV, and r²SCAN+rVV10 harder ones at 600 eV. The single points have real-space projectors, a dipole correction and on a metal a finer mesh of k-points than the relaxations. Smearing is Gaussian, of 0.15 eV on a metal and otherwise 0.03, and energies are extrapolated to none. At each density, rigid molecules with extended chains were packed from random starts, the learned potential PET-MAD-S with D3 relaxed and varied the best of those, and DFT relaxed the lowest few. The free molecule is the lowest of up to four conformers, with its chain extended. Where a layer seemed to lie too high it had a further start, which was built from a like layer with another tail or on a like face, or came from a longer search on the potential.", "known_errors": "This kind of calculation missed our marks against measured monolayers, each of which was compared at its measured density, or else at the one with the lowest energy per molecule. For 33 layers the change of work function was off by 0.5 to 0.6 eV (69 to 87%, by the functional), mostly too negative, which is about as poor as guessing one value. Only 8 of those were measured from a clean face, and there rev-vdW-DF2 was off by 0.4 eV (56%). The tilts of 22 were off by 23° (109%), mostly too large. The thicknesses of 13 were off by 18%, and the densities of 18 by 19%, both mostly too small. The energies are unchecked. A second, harder search of 55 random layers found a packing over 0.1 eV lower for 3 of them, by up to 0.3 eV (16%). It moved their changes of work function, which depend strongly on the packing, by about 0.14 eV (12%) on average, and by up to 1.6 eV. Finer k-points moved 16 layers' energies by at most 0.02 eV (0.3% on average). The layer is a perfect crystal with at most three molecules in its cell, on a flat face. So small a cell can space the heads unevenly, which overstates a layer's crowding. A real layer has disordered chains, domains and pinholes, and may rebuild the face, as thiolates do on Cu, Ag and Au by binding adatoms. The search started from the stated form of the head, with acidic protons free to move, so another form may be lower. No barrier to forming the layer, or to its falling apart, was calculated. The energies leave out the entropy that a gas loses on binding, and any solvent, so they don't by themselves say which density forms. ", "face": {"name": "bare TiC(100)", "made": "The slab was cut from the bulk crystal, with 4 atomic layers. The lowest 2 are held at the bulk's places. It keeps the lattice constants of r²SCAN+rVV10, and was relaxed again in each layer's own cell.", "known_error": "This slab is thin: with four more planes, two layers' changes of work function moved by 0.10 and 0.06 eV (5 and 19%), and the energy moved by at most 0.05 eV (4%)."}, "molecule": {"formula": "C₅H₁₀O₂", "smiles": "OC(=O)CCCC", "R": "butyl"}, "equation": "R–COOH → RCOO* + ½ H₂", "notation": "* marks what is on the face, and a negative energy is downhill from the clean face and the gas. A tilt is from the face's normal, and the thickness runs from the clean face's highest atom to each molecule's highest, both other than H, and is averaged over the cell's molecules. The change of work function is that of the vacuum level over the face, against that under the slab.", "layers": [{"molecules_per_nm²": 5.36, "area_per_molecule_Å²": 18.7, "molecules_in_the_cell": 1, "k_points": "10×10", "energy_of_the_equation_per_molecule_eV": {"rev-vdW-DF2": -1.22, "r²SCAN+rVV10": -1.27, "optB88-vdW": -1.53, "BEEF-vdW": -0.89}, "energy_per_area_in_rev-vdW-DF2_eV_per_nm²": -6.5, "change_of_work_function_eV": {"rev-vdW-DF2": -0.37, "r²SCAN+rVV10": -0.34, "optB88-vdW": -0.33, "BEEF-vdW": -0.2}, "work_function_of_the_clean_slab_eV": {"rev-vdW-DF2": 4.69, "r²SCAN+rVV10": 4.54, "optB88-vdW": 4.69, "BEEF-vdW": 4.64}, "tilt_of_each_tail_degrees": [30], "thickness_Å": 7.2, "gauche_bonds_within_the_cell's_tails": 0, "each_molecule's_bonds_to_the_face_Å": ["O–Ti 2.05, O–Ti 2.08"], "packings_relaxed_with_the_potential": 56, "DFT's_other_packings_above_it_eV_per_molecule": [0.09, 0.12]}, {"molecules_per_nm²": 4.29, "area_per_molecule_Å²": 23.3, "molecules_in_the_cell": 2, "k_points": "4×10", "energy_of_the_equation_per_molecule_eV": {"rev-vdW-DF2": -1.32, "r²SCAN+rVV10": -1.36, "optB88-vdW": -1.61, "BEEF-vdW": -1.08}, "energy_per_area_in_rev-vdW-DF2_eV_per_nm²": -5.7, "change_of_work_function_eV": {"rev-vdW-DF2": -0.49, "r²SCAN+rVV10": -0.47, "optB88-vdW": -0.46, "BEEF-vdW": -0.34}, "work_function_of_the_clean_slab_eV": {"rev-vdW-DF2": 4.69, "r²SCAN+rVV10": 4.55, "optB88-vdW": 4.7, "BEEF-vdW": 4.65}, "tilt_of_each_tail_degrees": [53, 38], "thickness_Å": 6.6, "gauche_bonds_within_the_cell's_tails": 0, "each_molecule's_bonds_to_the_face_Å": ["O–Ti 2.06, O–Ti 2.06", "O–Ti 2.05, O–Ti 2.07"], "packings_relaxed_with_the_potential": 80, "DFT's_other_packings_above_it_eV_per_molecule": [0.05, 0.07, 0.08]}, {"molecules_per_nm²": 3.57, "area_per_molecule_Å²": 28.0, "molecules_in_the_cell": 1, "k_points": "6×10", "energy_of_the_equation_per_molecule_eV": {"rev-vdW-DF2": -1.31, "r²SCAN+rVV10": -1.36, "optB88-vdW": -1.61, "BEEF-vdW": -1.04}, "energy_per_area_in_rev-vdW-DF2_eV_per_nm²": -4.7, "change_of_work_function_eV": {"rev-vdW-DF2": -0.33, "r²SCAN+rVV10": -0.31, "optB88-vdW": -0.3, "BEEF-vdW": -0.19}, "work_function_of_the_clean_slab_eV": {"rev-vdW-DF2": 4.68, "r²SCAN+rVV10": 4.57, "optB88-vdW": 4.7, "BEEF-vdW": 4.65}, "tilt_of_each_tail_degrees": [67], "thickness_Å": 5.4, "gauche_bonds_within_the_cell's_tails": 0, "each_molecule's_bonds_to_the_face_Å": ["O–Ti 2.05, O–Ti 2.08"], "packings_relaxed_with_the_potential": 65, "DFT's_other_packings_above_it_eV_per_molecule": [0.06, 0.09]}], "between_the_densities": {"molecules_per_nm²_with_the_lowest_energy_per_molecule": {"rev-vdW-DF2": 4.29, "r²SCAN+rVV10": 3.57, "optB88-vdW": 4.29, "BEEF-vdW": 4.29}, "one_density_is_within_0.05_eV_of_the_lowest_in_every_method": true, "energy_of_each_added_molecule_eV": {"from 3.57 to 4.29 per nm²": {"rev-vdW-DF2": -1.4, "r²SCAN+rVV10": -1.3, "optB88-vdW": -1.6, "BEEF-vdW": -1.3}, "from 4.29 to 5.36 per nm²": {"rev-vdW-DF2": -0.8, "r²SCAN+rVV10": -0.9, "optB88-vdW": -1.2, "BEEF-vdW": -0.1}}, "note": "An added molecule's energy is a small difference between two layers, which magnifies their errors several times."}, "structure_of_one_layer": {"molecules_per_nm²": 4.29, "cell_Å": [[-0.0, 11.016, 0.0], [-4.237, -0.847, 0.0], [0.0, 0.0, 36.0]], "atoms_Å": ["Ti -0.42 2.12 1.00 held", "C -2.54 1.69 1.00 held", "Ti -2.54 1.69 3.16 held", "C -0.42 2.12 3.16 held", "Ti -0.43 2.13 5.33", "C -2.53 1.70 5.31", "Ti -2.53 1.68 7.53", "C -3.01 3.85 7.45", "Ti -2.97 3.81 1.00 held", "C -0.85 4.24 1.00 held", "Ti -0.85 4.24 3.16 held", "C -2.97 3.81 3.16 held", "Ti -2.96 3.80 5.32", "C -0.85 4.23 5.30", "Ti -0.85 4.25 7.54", "C -1.28 6.35 7.47", "Ti -3.81 8.05 1.00 held", "C -1.69 8.47 1.00 held", "Ti -1.69 8.47 3.16 held", "C -3.81 8.05 3.16 held", "Ti -3.81 8.07 5.32", "C -1.70 8.48 5.30", "Ti -1.69 8.46 7.54", "C -2.09 -0.38 7.44", "Ti -2.12 -0.42 1.00 held", "C 0.00 0.00 1.00 held", "Ti 0.00 0.00 3.16 held", "C -2.12 -0.42 3.16 held", "Ti -2.12 -0.43 5.33", "C 0.01 -0.01 5.30", "Ti 0.01 0.01 7.53", "C -0.38 2.09 7.44", "Ti -1.27 6.36 1.00 held", "C -3.39 5.93 1.00 held", "Ti -3.39 5.93 3.16 held", "C -1.27 6.36 3.16 held", "Ti -1.27 6.36 5.31", "C -3.39 5.93 5.30", "Ti -3.40 5.93 7.38", "C -3.84 8.00 7.45", "O -2.34 2.04 9.55", "C -1.77 3.01 10.15", "O -1.10 3.93 9.56", "C -1.98 3.16 11.63", "C -2.84 4.40 11.94", "C -3.21 4.50 13.42", "C -4.03 5.75 13.74", "H -2.46 2.25 12.01", "H -0.99 3.26 12.13", "H -2.30 5.30 11.62", "H -3.76 4.35 11.33", "H -2.28 4.49 14.03", "H -3.77 3.59 13.72", "H -4.93 5.80 13.11", "H -3.44 6.66 13.56", "H -4.35 5.77 14.80", "O -3.91 -1.07 9.54", "C -3.02 -1.74 10.15", "O -2.05 -2.35 9.57", "C -3.14 -1.89 11.65", "C -3.96 -0.80 12.33", "C -4.13 -1.06 13.83", "C -4.91 0.05 14.54", "H -3.62 -2.88 11.80", "H -2.13 -1.98 12.07", "H -3.46 0.17 12.17", "H -4.94 -0.72 11.84", "H -3.14 -1.18 14.31", "H -4.65 -2.03 13.97", "H -5.92 0.17 14.10", "H -4.39 1.02 14.45", "H -5.04 -0.16 15.61"]}, "run_times": ["rev-vdW-DF2 relaxation of a molecule in VASP, with the learned potential PET-MAD-S choosing the steps, 2 runs (17 atoms): 191 to 204 s each on 32 vCPUs (AMD EPYC).", "single points of a molecule in VASP, in rev-vdW-DF2, optB88-vdW, BEEF-vdW (17 atoms): 233 s on 32 vCPUs (AMD EPYC).", "single points of a molecule in VASP, in r²SCAN+rVV10 (17 atoms): 247 s on 32 vCPUs (Intel Xeon).", "rev-vdW-DF2 relaxation of a molecule in VASP, with the learned potential PET-MAD-S choosing the steps (2 atoms): 160 s on 8 vCPUs (AMD EPYC).", "single points of a molecule in VASP, in rev-vdW-DF2, optB88-vdW, BEEF-vdW (2 atoms): 206 s on 8 vCPUs (AMD EPYC).", "single points of a molecule in VASP, in r²SCAN+rVV10 (2 atoms): 183 s on 8 vCPUs (AMD EPYC).", "search over packings with the learned potential PET-MAD-S and D3, 2 runs (32 to 40 atoms): 151 to 241 s each on 16 vCPUs (AMD EPYC, Intel Xeon).", "rev-vdW-DF2 relaxation in VASP, with the learned potential PET-MAD-S choosing the steps, 13 runs (16 to 40 atoms): 370 to 1,648 s each on 16 vCPUs (AMD EPYC, Intel Xeon).", "single points in VASP, in rev-vdW-DF2, optB88-vdW, BEEF-vdW, 6 runs (16 to 40 atoms): 540 to 2,737 s each on 16 vCPUs (AMD EPYC, Intel Xeon).", "single points in VASP, in r²SCAN+rVV10, 6 runs (16 to 72 atoms): 1,293 to 6,148 s each on 32 vCPUs (AMD EPYC).", "single points in VASP, in rev-vdW-DF2, with spin, 2 runs (32 to 40 atoms): 477 to 674 s each on 16 vCPUs (AMD EPYC, Intel Xeon).", "search over packings with the learned potential PET-MAD-S and D3 (72 atoms): 284 s on 32 vCPUs (Intel Xeon).", "rev-vdW-DF2 relaxation in VASP, with the learned potential PET-MAD-S choosing the steps, 4 runs (72 atoms): 746 to 1,437 s each on 32 vCPUs (Intel Xeon).", "single points in VASP, in rev-vdW-DF2, optB88-vdW, BEEF-vdW, 2 runs (72 atoms): 2,419 to 2,612 s each on 32 vCPUs (AMD EPYC, Intel Xeon).", "single points in VASP, in rev-vdW-DF2, with spin (72 atoms): 478 s on 32 vCPUs (Intel Xeon)."]}